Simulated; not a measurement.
{"fragment": "Al(CH3CH(CH2)CH3)3", "formula": "AlC12H27", "covered_by": "PF3*, about 1.9 a nm²", "abbreviations": {"CH3CH(CH2)CH3": "isobutyl, C4H9"}, "face": "RuAl(100)", "about": "Part of a network of reactions for the thermal atomic layer deposition of RuAl on itself. The slab was cut from the crystal at rev-vdW-DF2's lattice (a = 2.993 Å), and is 8.8 Å thick, with its lowest 57% of atoms held and Al outermost. In rev-vdW-DF2 it had the lowest surface energy of 8 endings of 5 low-index faces that aren't polar, each in its smallest cell, at chemical potentials midway between those of the film's equilibria with its two neighbouring solids. In rev-vdW-DF2's tests of this slab with Cl, CO and an adatom, a finer k-mesh than the energies' moved an energy of adsorption by up to 0.02 eV (0.9%), a wider cell (where the site was the same) by 0.02 eV (0.9%), and more held layers by 0.02 eV (1.2%), where the percentages are of those energies' mean size.", "method": "Plane-wave PAW DFT. rev-vdW-DF2 made the structures and vibrations, from starts that learned potentials proposed, and r²SCAN+rVV10, optB88-vdW and RPBE are single points on those structures. optB88-vdW is close kin to rev-vdW-DF2, so their agreement shows little. RPBE has no dispersion, so it binds large fragments too weakly, to the slab and to each other. A star marks what is adsorbed. Energies are electronic, with no zero-point energy unless they say so. PET-MAD ran with D3 dispersion.", "no_result": "In DFT no start left it on the surface with the layer and the slab whole, and with no bond to a spectator that would count here as another species. That doesn't show that it can't bind.", "run_times": ["a search for a fragment's layers with the learned potential PET-MAD (154 atoms): 3,158 s on 16 vCPUs (Intel Xeon).", "anneals by molecular dynamics, and relaxations with a learned potential, and not DFT (138 atoms): 117 s on one shared H100.", "relaxations with a learned potential, and not DFT, 2 runs (138 to 178 atoms): 4 s each on one shared H100.", "rev-vdW-DF2 relaxation of a slab, 10 runs (138 to 178 atoms): 100 to 1,937 s each on 16 vCPUs (AMD EPYC, Intel Xeon).", "rev-vdW-DF2 single point on a slab, with a search for lower electronic states, 3 runs (138 atoms): 94 to 683 s each on 16 vCPUs (Intel Xeon).", "a search for a fragment's poses with the learned potential PET-MAD (166 atoms): 1,411 s on 16 vCPUs (AMD EPYC).", "a search for a fragment's poses among spectators with the learned potential PET-MAD (178 atoms): 2,293 s on 16 vCPUs (AMD EPYC).", "a search for spectators' places around a held fragment with the learned potential PET-MAD (178 atoms): 376 s on 16 vCPUs (Intel Xeon).", "r²SCAN+rVV10 single point on a slab, with a search for lower electronic states, 2 runs (138 to 178 atoms): 418 to 447 s each on 16 vCPUs (AMD EPYC).", "optB88-vdW single point on a slab, with a search for lower electronic states, 2 runs (138 to 178 atoms): 122 to 353 s each on 16 vCPUs (AMD EPYC, Intel Xeon).", "RPBE single point on a slab, with a search for lower electronic states, 2 runs (138 to 178 atoms): 64 to 139 s each on 16 vCPUs (AMD EPYC, Intel Xeon).", "rev-vdW-DF2 relaxation with a molecule's height held in the DFT code, with the learned potential PET-MAD choosing the steps, 2 runs (178 atoms): 460 to 791 s each on 16 vCPUs (AMD EPYC, Intel Xeon).", "a run of the DFT code that needed more memory (178 atoms): 456 s on 16 vCPUs (Intel Xeon).", "rev-vdW-DF2 single point on a slab, with a search for lower electronic states (178 atoms): 491 s on 32 vCPUs (Intel Xeon)."]}